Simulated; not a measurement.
{"material": "I-42d MgSiAs₂(110) on Pnma Sr₂Ge(001)", "family": "junctions of semiconductors and insulators", "design": {"substrate": "Sr2Ge", "film": "MgSiAs2", "fit": 1}, "method": "One abrupt interface between two stoichiometric slabs in vacuum, at 0 K, with the film strained to the substrate. Indices are on the axes of each space group's standard setting. Each crystal was relaxed beforehand in r²SCAN+rVV10 in VASP. The learned potential PET-MAD ranked its faces and endings, and with D3 chose the arrangement, and but for magnetic metals and some other magnets set the film's thinning and inner displacements and each slab's far face, which DFT holds as they are. r²SCAN+rVV10 in our DFT code (PAW, 480 eV, dipole correction) relaxed up to 6 Å on each side of the interface, and the same atoms of each slab alone, for up to three pairs of endings. The values are those of the pair with the highest work of separation less the cost of its two cuts, which is the potential's less what the bare slabs gain in DFT. Band edges are those of the unstrained bulk crystals in HSE06, plus any spin–orbit shift from r²SCAN in VASP, lined up by the atoms' potentials in each slab's middle, and followed to the interface along any field there.", "check_against_measurements": {"summary": "The valence offsets were compared with published measurements on 103 pairs, whatever face was measured, and the conduction offsets on 40, many of them derived from measured gaps. They were 0.91 and 0.93 eV off (root mean square). Half of the valence offsets were within 0.38 eV, but 19 missed by over 1 eV, and the worst by 3.9 eV. Sorted afterwards, those with a face that is said to be made neutral by a partly filled plane, or with a warning of a field, did no better than predicting no change, and those with a gap of over 6 eV were about 1.2 eV off. The work and the dipole are unchecked. About a fifth of the library was added after this comparison: most of its magnets, ordered alloys and semimetals, every crystal of over 24 atoms, and those with Pr, Nd or a noble gas.", "properties": {"valence offset": {"bar": "missed, with a mean error in a change of 0.92 eV, against a bar of 0.35 and 1.76 for predicting no change", "least_change_taken_as_resolved": "0.95 eV"}, "conduction offset": {"bar": "missed, with a mean error in a change of 0.70 eV, against a bar of 0.35 and 1.42 for predicting no change", "least_change_taken_as_resolved": "0.95 eV"}}}, "known_limit": "Our DFT code often warns that a k-mesh, which is shifted off Γ, lacks the crystal's symmetry. For 107 bulk crystals with that warning, the HSE06 gaps were within 0.1 eV of VASP's. Its effect on the slabs is untested.", "warnings": ["Nothing tests how far the two crystals would react in time, or whether this interface could be grown. Other faces, endings or oxygen contents can give very different values."], "caution": "Some of these results are doubtful; see the notes after them.", "substrate": {"formula": "Sr2Ge", "space_group": "Pnma", "lattice_lengths_A": [8.11, 5.14, 9.569], "face": "(001)", "cells_in_the_ending": 1, "outer_planes_before_relaxing": "Sr, SrGe at 0.8 Å, SrGe at 2.5 Å", "on_the_relaxed_bare_face": "each element's outermost atom lies at a depth of 0.0 Å for Sr and 0.8 Å for Ge", "hse06_gap_eV": 0.78, "r2scan_rvv10_gap_without_spin_orbit_coupling_eV": 0.64, "spin_orbit_coupling_included": true, "bare_ionisation_energy_eV": 2.68, "bare_electron_affinity_eV": 1.89}, "film": {"formula": "MgSiAs2", "space_group": "I-42d", "lattice_lengths_A": [5.901, 5.901, 10.67], "face": "(110)", "cells_in_the_ending": 1, "outer_planes_before_relaxing": "MgSiAs, As at 0.3 Å, MgSiAs at 2.2 Å, As at 2.4 Å", "on_the_relaxed_bare_face": "each element's outermost atom lies at a depth of 0.0 Å for As, 0.8 Å for Mg and 0.9 Å for Si", "note": "The lattice lengths are the unstrained crystal's, and the bare levels the strained film's.", "hse06_gap_eV": 1.76, "r2scan_rvv10_gap_without_spin_orbit_coupling_eV": 1.47, "spin_orbit_coupling_included": true, "bare_ionisation_energy_eV": 5.42, "bare_electron_affinity_eV": 3.66}, "fit": "2 cells of MgSiAs₂(110) on 2 of Sr₂Ge(001), with [1-10] along [100], in 83.4 Å² and 148 atoms; the film is strained by −2.8% and −3.6% in the plane and +3.0% along its normal", "values": {"valence_offset_eV": -0.72, "conduction_offset_eV": 0.25, "work_of_separation_J_per_m2": 1.2, "shortest_distance_across_A": 2.5, "interface_dipole_eV": 2.02, "alignment": "straddling (type I), with the lower conduction edge in Sr₂Ge and the higher valence edge in Sr₂Ge"}, "standard_errors": {}, "definitions": {"valence_offset_eV": "The film's valence edge less the substrate's.", "conduction_offset_eV": "The film's conduction edge less the substrate's.", "work_of_separation_J_per_m2": "The energy to part the interface into two relaxed slabs, with the film still strained.", "shortest_distance_across_A": "The shortest distance between an atom of the substrate and one of the film.", "interface_dipole_eV": "How far joining raises the film's levels against the substrate's, from where a common vacuum level puts them."}, "search": ["the learned potential PET-MAD, with D3's dispersion, relaxed 32 placings, and has a work of separation of 1.26 J/m² for this one", "Sr₂Ge ends, before relaxing and in one cell of its face, in Sr, SrGe at 0.8 Å, SrGe at 2.5 Å", "MgSiAs₂ ends, before relaxing and in one cell of its face, in MgSiAs, As at 0.3 Å, MgSiAs at 2.2 Å, As at 2.4 Å"], "other_endings": [], "bonding": "shortest distance across 2.50 Å (Si–Ge, the film's atom first); contacts within 1.17 times their covalent radii and 0.7 Å of both atoms' shortest: Si–Ge 1.2 per nm² at 2.50 Å, As–Ge 1.2 per nm² at 2.60 Å, Mg–Ge 1.2 per nm² at 2.82 Å, As–Sr 7.2 per nm² at 2.93–3.64 Å, Si–Sr 2.4 per nm² at 3.14–3.23 Å, Mg–Sr 2.4 per nm² at 3.50–3.61 Å", "structure": {"cell_A": [[0.0, 8.11, 0.0], [-10.28, 0.0, 0.0], [0.0, 0.0, 60.48]], "symbols": "Sr Ge Sr Sr Ge Sr Sr Ge Sr Sr Ge Sr Sr Ge Sr Sr Ge Sr Sr Ge Sr Sr Ge Sr Sr Ge Sr Sr Ge Sr Sr Ge Sr Sr Ge Sr Sr Ge Sr Sr Ge Sr Sr Ge Sr Sr Ge Sr Sr Ge Sr Sr Ge Sr Sr Ge Sr Sr Ge Sr As Mg Si As As Mg Si As As Mg Si As As Mg Si As As Mg Si As As Mg Si As As Mg Si As As Mg Si As As Mg Si As As Mg Si As As Mg Si As As Mg Si As As Mg Si As As Mg Si As As Mg Si As As Mg Si As As Mg Si As As Mg Si As As Mg Si As As Mg Si As As Mg Si As As Mg Si As", "substrate_atoms": 60, "positions_from_the_learned_potential_A": [[-1.28, 3.68, 7.14], [-3.86, 2.04, 7.94], [-3.86, 7.03, 7.78], [-1.29, 1.11, 9.54], [-1.29, 6.03, 9.58], [-3.86, 3.96, 10.39], [-3.86, 7.96, 11.83], [-1.29, 2.06, 12.53], [-1.29, 5.29, 12.75], [-3.86, 2.82, 14.26], [-3.86, 6.05, 14.48], [-1.29, 0.15, 15.18], [-1.29, 4.21, 16.61], [-3.86, 2.0, 17.31], [-3.86, 6.88, 17.54], [-1.29, 1.23, 19.04], [-1.29, 6.11, 19.26], [-3.86, 3.9, 19.97], [-3.86, 7.96, 21.4], [-1.29, 2.06, 22.1], [-1.29, 5.29, 22.32], [-3.86, 2.82, 23.83], [-3.86, 6.05, 24.05], [-1.3, 0.13, 24.76], [-1.24, 4.11, 26.23], [-3.86, 1.86, 26.74], [-3.89, 6.82, 27.17], [-1.36, 0.97, 28.6], [-1.21, 5.91, 28.81], [-3.95, 3.8, 29.31], [-6.42, 3.68, 7.14], [-9.0, 2.04, 7.94], [-9.0, 7.03, 7.78], [-6.43, 1.11, 9.54], [-6.43, 6.03, 9.58], [-9.0, 3.96, 10.39], [-9.0, 7.96, 11.83], [-6.43, 2.06, 12.53], [-6.43, 5.29, 12.75], [-9.0, 2.82, 14.26], [-9.0, 6.05, 14.48], [-6.43, 0.15, 15.18], [-6.43, 4.21, 16.61], [-9.0, 2.0, 17.31], [-9.0, 6.88, 17.54], [-6.43, 1.23, 19.04], [-6.43, 6.11, 19.26], [-9.0, 3.9, 19.97], [-9.0, 7.96, 21.4], [-6.43, 2.06, 22.1], [-6.43, 5.29, 22.32], [-9.0, 2.82, 23.83], [-9.0, 6.05, 24.05], [-6.39, 0.13, 24.73], [-6.48, 4.02, 26.16], [-9.03, 1.96, 26.88], [-8.94, 6.84, 27.2], [-6.39, 1.11, 28.74], [-6.33, 5.91, 28.76], [-9.28, 3.64, 29.77], [-2.74, 1.0, 53.34], [-1.5, 6.99, 52.56], [-1.75, 2.76, 52.45], [-2.86, 4.76, 52.87], [-5.17, 6.94, 50.9], [-3.7, 0.95, 50.84], [-3.86, 5.0, 50.76], [-10.27, 7.12, 50.49], [-2.62, 5.12, 48.75], [-1.21, 2.97, 48.56], [-1.28, 7.0, 48.55], [-2.59, 0.8, 48.43], [-0.01, 6.88, 46.6], [-8.92, 0.93, 46.43], [-3.83, 0.93, 46.43], [-5.16, 7.14, 46.26], [-2.59, 1.06, 44.45], [-1.21, 7.01, 44.28], [-1.26, 2.96, 44.28], [-2.58, 4.86, 44.11], [-5.15, 6.88, 42.3], [-8.92, 4.98, 42.13], [-8.97, 0.93, 42.13], [-0.02, 7.14, 41.96], [-2.59, 5.12, 40.15], [-1.21, 2.96, 39.98], [-1.26, 7.01, 39.98], [-2.58, 0.8, 39.81], [-0.01, 6.88, 38.0], [-8.92, 0.93, 37.83], [-3.83, 0.93, 37.84], [-5.16, 7.14, 37.67], [-2.45, 1.04, 35.88], [-0.96, 7.05, 35.56], [-1.18, 2.99, 35.65], [-2.45, 4.93, 35.63], [-5.37, 6.83, 33.85], [-8.7, 5.16, 33.3], [-9.01, 0.9, 33.31], [-0.1, 7.12, 33.03], [-3.03, 5.23, 31.73], [-2.28, 2.83, 32.35], [-1.58, 6.92, 31.08], [-3.12, 0.68, 31.07], [-7.89, 5.06, 53.34], [-6.64, 2.94, 52.56], [-6.89, 6.82, 52.45], [-8.0, 0.71, 52.87], [-0.03, 2.89, 50.9], [-8.84, 5.01, 50.84], [-9.0, 0.95, 50.76], [-5.13, 3.06, 50.49], [-7.76, 1.06, 48.75], [-6.35, 7.03, 48.56], [-6.42, 2.95, 48.55], [-7.73, 4.86, 48.43], [-5.15, 2.83, 46.6], [-3.78, 4.98, 46.43], [-8.97, 4.98, 46.43], [-0.02, 3.09, 46.26], [-7.73, 5.12, 44.45], [-6.35, 2.96, 44.28], [-6.4, 7.01, 44.28], [-7.72, 0.8, 44.11], [-0.01, 2.83, 42.3], [-3.78, 0.93, 42.13], [-3.83, 4.98, 42.13], [-5.16, 3.09, 41.96], [-7.73, 1.06, 40.15], [-6.35, 7.01, 39.98], [-6.4, 2.96, 39.98], [-7.72, 4.86, 39.81], [-5.15, 2.83, 38.0], [-3.78, 4.98, 37.83], [-8.97, 4.98, 37.84], [-0.02, 3.09, 37.67], [-7.8, 5.12, 35.82], [-6.45, 2.9, 35.73], [-6.55, 7.07, 35.79], [-7.94, 0.8, 35.43], [-10.24, 2.92, 33.56], [-3.78, 0.66, 33.7], [-3.95, 5.01, 33.86], [-5.02, 2.95, 33.54], [-7.7, 1.11, 31.4], [-5.35, 6.97, 31.2], [-6.12, 2.92, 31.39], [-7.13, 5.07, 31.1]], "relaxed_positions_A": [[-1.28, 3.68, 7.14], [-3.86, 2.04, 7.94], [-3.86, 7.03, 7.78], [-1.29, 1.11, 9.54], [-1.29, 6.03, 9.58], [-3.86, 3.96, 10.39], [-3.86, 7.96, 11.83], [-1.29, 2.06, 12.53], [-1.29, 5.29, 12.75], [-3.86, 2.82, 14.26], [-3.86, 6.05, 14.48], [-1.29, 0.15, 15.18], [-1.29, 4.21, 16.61], [-3.86, 2.0, 17.31], [-3.86, 6.88, 17.54], [-1.29, 1.23, 19.04], [-1.29, 6.11, 19.26], [-3.86, 3.9, 19.97], [-3.86, 7.96, 21.4], [-1.29, 2.06, 22.1], [-1.29, 5.29, 22.32], [-3.86, 2.82, 23.83], [-3.86, 6.05, 24.05], [-1.31, 0.13, 24.73], [-1.22, 4.12, 26.24], [-3.86, 1.85, 26.75], [-3.89, 6.81, 27.17], [-1.37, 0.96, 28.58], [-1.21, 5.9, 28.83], [-3.93, 3.77, 29.31], [-6.42, 3.68, 7.14], [-9.0, 2.04, 7.94], [-9.0, 7.03, 7.78], [-6.43, 1.11, 9.54], [-6.43, 6.03, 9.58], [-9.0, 3.96, 10.39], [-9.0, 7.96, 11.83], [-6.43, 2.06, 12.53], [-6.43, 5.29, 12.75], [-9.0, 2.82, 14.26], [-9.0, 6.05, 14.48], [-6.43, 0.15, 15.18], [-6.43, 4.21, 16.61], [-9.0, 2.0, 17.31], [-9.0, 6.88, 17.54], [-6.43, 1.23, 19.04], [-6.43, 6.11, 19.26], [-9.0, 3.9, 19.97], [-9.0, 7.96, 21.4], [-6.43, 2.06, 22.1], [-6.43, 5.29, 22.32], [-9.0, 2.82, 23.83], [-9.0, 6.05, 24.05], [-6.39, 0.14, 24.71], [-6.49, 4.01, 26.16], [-9.02, 1.97, 26.9], [-8.93, 6.84, 27.17], [-6.39, 1.11, 28.75], [-6.32, 5.89, 28.77], [-9.3, 3.62, 29.8], [-2.76, 1.01, 53.36], [-1.51, 7.0, 52.58], [-1.76, 2.77, 52.47], [-2.87, 4.77, 52.9], [-5.18, 6.95, 50.92], [-3.71, 0.96, 50.86], [-3.88, 5.01, 50.78], [-10.28, 7.13, 50.51], [-2.63, 5.12, 48.77], [-1.22, 2.98, 48.59], [-1.29, 7.01, 48.58], [-2.6, 0.81, 48.45], [-0.03, 6.89, 46.62], [-8.93, 0.94, 46.45], [-3.84, 0.94, 46.45], [-5.17, 7.15, 46.28], [-2.6, 1.07, 44.47], [-1.22, 7.02, 44.3], [-1.27, 2.97, 44.3], [-2.59, 4.86, 44.13], [-5.17, 6.89, 42.32], [-8.93, 4.99, 42.15], [-8.98, 0.94, 42.16], [-0.03, 7.15, 41.99], [-2.6, 5.12, 40.17], [-1.22, 2.97, 40.01], [-1.27, 7.02, 40.01], [-2.59, 0.81, 39.84], [-0.03, 6.89, 38.03], [-8.93, 0.94, 37.85], [-3.84, 0.94, 37.86], [-5.17, 7.15, 37.69], [-2.47, 1.05, 35.9], [-0.95, 7.06, 35.57], [-1.19, 3.0, 35.67], [-2.47, 4.95, 35.65], [-5.39, 6.82, 33.84], [-8.7, 5.18, 33.31], [-9.03, 0.91, 33.32], [-0.11, 7.13, 33.04], [-3.01, 5.23, 31.73], [-2.28, 2.83, 32.38], [-1.56, 6.93, 31.08], [-3.09, 0.7, 31.08], [-7.9, 5.06, 53.36], [-6.65, 2.95, 52.58], [-6.9, 6.83, 52.47], [-8.02, 0.72, 52.9], [-0.04, 2.89, 50.92], [-8.85, 5.01, 50.86], [-9.02, 0.96, 50.78], [-5.14, 3.07, 50.51], [-7.77, 1.07, 48.77], [-6.36, 7.04, 48.59], [-6.43, 2.96, 48.58], [-7.74, 4.87, 48.45], [-5.17, 2.83, 46.62], [-3.79, 4.99, 46.45], [-8.98, 4.99, 46.45], [-0.03, 3.09, 46.28], [-7.74, 5.12, 44.47], [-6.36, 2.97, 44.3], [-6.41, 7.02, 44.3], [-7.73, 0.81, 44.13], [-0.03, 2.83, 42.32], [-3.79, 0.94, 42.15], [-3.84, 4.99, 42.16], [-5.17, 3.09, 41.99], [-7.74, 1.07, 40.17], [-6.36, 7.02, 40.01], [-6.41, 2.97, 40.01], [-7.73, 4.86, 39.84], [-5.17, 2.83, 38.03], [-3.79, 4.99, 37.85], [-8.98, 4.99, 37.86], [-0.03, 3.09, 37.69], [-7.81, 5.13, 35.84], [-6.45, 2.91, 35.74], [-6.55, 7.08, 35.79], [-7.95, 0.8, 35.45], [-10.24, 2.94, 33.58], [-3.78, 0.65, 33.7], [-3.94, 5.02, 33.86], [-5.03, 2.96, 33.55], [-7.67, 1.12, 31.44], [-5.27, 6.94, 31.17], [-6.13, 2.95, 31.4], [-7.14, 5.1, 31.11]], "largest_force_eV_per_A": 0.036}, "notes_on_the_results": {"warnings": ["The joined cell has rearranged, moving an atom of Mg in MgSiAs₂ by 1.4 Å, and another search could end elsewhere."]}, "run_times": ["structure search with the learned potential PET-MAD and D3 (148 atoms): 240 s on 16 vCPUs (AMD EPYC).", "r²SCAN+rVV10 potentials and edges of a bulk crystal in our DFT code, 2 runs (8 to 12 atoms): 7 to 14 s each on 16 vCPUs (AMD EPYC, Intel Xeon).", "HSE06 band edges of a bulk crystal in our DFT code, 2 runs (8 to 12 atoms): 15 to 16 s each on 16 vCPUs (AMD EPYC, Intel Xeon).", "r²SCAN+rVV10 relaxation of a slab in our DFT code, 3 runs (60 to 148 atoms): 34 to 447 s each on 16 vCPUs (AMD EPYC, Intel Xeon).", "r²SCAN+rVV10 single point of a slab in our DFT code, 3 runs (60 to 148 atoms): 82 to 492 s each on 16 vCPUs (Intel Xeon)."]}